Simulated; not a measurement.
{"series": "Pairs of As on a site of Si with a defect on a site of Si in silicon, at the charge 0", "what_changes": "the partner", "about": "These values are gathered from the members' own records, and the series may have further members that aren't given here. A pair of members is compared in the methods that have both. The methods disagree on it if two put it in opposite orders, each by more than any stated margin, and it's otherwise too close to tell if one is within that margin. Signs are counted likewise. A percentage is null where the mean size is within the margin. Agreement between methods doesn't show that they're right.", "quantities": [{"quantity": "the relaxation volume, in Å³", "methods_and_checks": ["Plane-wave PAW DFT, from supercells' stresses, with each method on its own lattice. Against measurements, and as a share of their mean size, HSE06 missed the volumes of 12 dopants in Si, Ge, GaAs and diamond by 20% on average, the pressure shifts of 16 levels in Si, Ge, GaAs and InP by 19%, and the traceless dipoles of 6 defects in Si and diamond by 26%, with every clear sign right. Most of those levels' shifts are largely the band's own. No other host was checked, and so no oxide or nitride."], "members": [{"member": "Al on a site of Si", "HSE06": 7.0, "DD-r²SCAN": 6.8, "r²SCAN": 6.9}, {"member": "As on a site of Si", "HSE06": 5.5, "DD-r²SCAN": 5.6, "HSEsol": 4.7}, {"member": "B on a site of Si", "HSE06": -15.6, "DD-r²SCAN": -15.3, "r²SCAN": -15.2}, {"member": "C on a site of Si", "note": "In the search this pair lay above its separated parts at every Fermi level, so it isn't bound, and would last only while they can't move.", "HSE06": -16.2, "DD-r²SCAN": -15.7, "r²SCAN": -15.8}, {"member": "Ga on a site of Si", "HSE06": 5.4, "DD-r²SCAN": 4.8, "r²SCAN": 4.9}, {"member": "In on a site of Si", "HSE06": 13.6, "DD-r²SCAN": 13.4, "r²SCAN": 13.6}, {"member": "N on a site of Si", "HSE06": -18.9, "DD-r²SCAN": -18.6, "r²SCAN": -18.6}, {"member": "Pt on a site of Si", "HSE06": 0.4, "DD-r²SCAN": 0.4, "r²SCAN": 0.6}, {"member": "S on a site of Si", "HSE06": 2.1, "DD-r²SCAN": 2.3, "r²SCAN": 2.3}, {"member": "Se on a site of Si", "HSE06": 7.4, "DD-r²SCAN": 7.8, "r²SCAN": 7.8}, {"member": "Zn on a site of Si", "HSE06": 4.9, "DD-r²SCAN": 3.9, "r²SCAN": 3.7}, {"member": "a vacancy of Si", "HSE06": -15.2, "DD-r²SCAN": -13.8, "r²SCAN": -13.6, "HSEsol": -16.9}], "agreement": {"margin": 0.7, "all methods": {"on_each_member's_sign": {"agree": 11, "disagree": 0, "too_close_to_tell": 1}, "on_each_pair's_order": {"agree": 60, "disagree": 0, "too_close_to_tell": 6}}, "DD-r²SCAN against HSE06": {"on_each_member's_sign": {"agree": 11, "disagree": 0, "too_close_to_tell": 1}, "on_each_pair's_order": {"agree": 60, "disagree": 0, "too_close_to_tell": 6}, "mean_difference": 0.1, "mean_absolute_difference_as_percent_of_the_mean_size": 4.6, "mean_absolute_difference_in_changes_between_members_as_percent_of_their_mean_size": 5.2}, "r²SCAN against HSE06": {"on_each_member's_sign": {"agree": 10, "disagree": 0, "too_close_to_tell": 1}, "on_each_pair's_order": {"agree": 51, "disagree": 0, "too_close_to_tell": 4}, "mean_difference": 0.155, "mean_absolute_difference_as_percent_of_the_mean_size": 5.0, "mean_absolute_difference_in_changes_between_members_as_percent_of_their_mean_size": 5.4}, "HSEsol against HSE06": {"on_each_member's_sign": {"agree": 2, "disagree": 0}, "on_each_pair's_order": {"agree": 1, "disagree": 0}, "mean_difference": -1.25, "mean_absolute_difference_as_percent_of_the_mean_size": 12.1, "mean_absolute_difference_in_changes_between_members_as_percent_of_their_mean_size": 4.3}}}]}